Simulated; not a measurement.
{"material": "P6₃/mmc Tb(10-10) on P2₁/m TiS₃(001)", "family": "metals on semiconductors and insulators", "design": {"substrate": "TiS3", "film": "Tb", "fit": 1}, "method": "One abrupt interface between two stoichiometric slabs in vacuum, at 0 K, with the film strained to the substrate. Indices are on the axes of each space group's standard setting. Each crystal was relaxed beforehand in r²SCAN+rVV10 in VASP. The learned potential PET-MAD ranked its faces and endings, and with D3 chose the arrangement, and but for magnetic metals and some other magnets set the film's thinning and inner displacements and each slab's far face, which DFT holds as they are. r²SCAN+rVV10 in our DFT code (PAW, 480 eV, dipole correction) relaxed up to 6 Å on each side of the interface, and the same atoms of each slab alone, for up to three pairs of endings. The values are those of the pair with the highest work of separation less the cost of its two cuts, which is the potential's less what the bare slabs gain in DFT. Band edges are those of the unstrained bulk crystals in HSE06, plus any spin–orbit shift from r²SCAN in VASP, lined up by the atoms' potentials in each slab's middle, and followed to the interface along any field there.", "check_against_measurements": {"summary": "The barriers were compared with published measurements on 249 pairs, whatever face was measured and with a pair's two barriers related by its measured gap, and were 0.45 eV off for electrons and 0.53 for holes (root mean square), with the largest misses on wide gaps. Their differences between two substrates under one metal beat predicting none, though for electrons only narrowly without the gaps of over 5 eV, but those between two metals on one substrate didn't: they were 0.44 eV off against 0.38, though 70% of those measured at 0.2 eV or more had the right sign. The works were compared with those of 62 pairs, mostly from liquid drops on ceramics or glass and then raised by 28% (the median by which the solid metals' calculated surface energies exceed their liquids' measured surface tensions), and were 0.76 J/m² too high on average, most of all on nitrides, SiC and diamond, and their differences were worse than predicting none (1.04 against 0.54 J/m²). The dipole is unchecked. Where two metals' barriers were calculated to differ by 0.65 eV or more, the measured difference was typically a third of that, so a ranking of metals is the calculation's, and may not hold in real contacts. The 25 electron barriers that were calculated at 0.6 eV or less, with 1.5 eV or more for holes, were 0.5 eV too low on average. About a fifth of the library was added after this comparison: most of its magnets, ordered alloys and semimetals, every crystal of over 24 atoms, and those with Pr, Nd or a noble gas. Eleven electron barriers with those metals, seven of them Cr's, were then 0.77 eV off, or 0.43 without Cr on BN, which was 2.2 eV too low. Three more were stopped unfinished.", "properties": {"electron barrier": {"bar": "missed, with an error in a change of substrate of 0.63 eV, against a bar of 0.40 and 1.31 for predicting no change", "least_change_taken_as_resolved": "0.65 eV"}, "hole barrier": {"bar": "missed, with an error in a change of substrate of 0.80 eV, against a bar of 0.40 and 1.71 for predicting no change", "least_change_taken_as_resolved": "0.8 eV"}}, "failed": {"a barrier's change between two metals on one substrate": "an error of 0.44 eV, against a bar of 0.40 and 0.38 for predicting no change", "work of separation": "an error in a change of 1.04 J/m², against a bar of 0.45 and 0.54 for predicting no change"}}, "known_limit": "Against measurements of liquid metals on crystals with a gap, this method's works of separation did worse than predicting no change. They are those of ideal, clean faces, and can be many times the measured ones, above all on diamond, SiC and nitrides. Where our DFT code holds a lanthanide's 4f shell in the core, it uses pslibrary's PAW files with an added f projector. That projector was set by agreement with VASP, so a repeat in VASP isn't wholly independent.", "warnings": ["The 4f electrons of Tb are held in the core, as for a trivalent atom, by pslibrary's PAW files with an added f projector that was set by agreement with VASP.", "Nothing tests how far the two crystals would react in time, or whether this interface could be grown. Other faces, endings or oxygen contents can give very different values."], "caution": "Some of these results are doubtful; see the notes after them.", "substrate": {"formula": "TiS3", "space_group": "P2_1/m", "lattice_lengths_A": [4.988, 3.403, 8.81], "face": "(001)", "cells_in_the_ending": 1, "outer_planes_before_relaxing": "S₂, Ti at 1.5 Å, S at 2.4 Å", "on_the_relaxed_bare_face": "each element's outermost atom lies at a depth of 0.0 Å for S and 1.5 Å for Ti", "hse06_gap_eV": 1.09, "r2scan_rvv10_gap_without_spin_orbit_coupling_eV": 0.49, "spin_orbit_coupling_included": false, "bare_ionisation_energy_eV": 5.85, "bare_electron_affinity_eV": 4.76}, "film": {"formula": "Tb", "space_group": "P6_3/mmc", "lattice_lengths_A": [3.636, 3.636, 5.632], "face": "(10-10)", "cells_in_the_ending": 1, "outer_planes_before_relaxing": "Tb, Tb at 1.0 Å", "note": "The lattice lengths are the unstrained crystal's, and the bare levels the strained film's.", "bare_work_function_eV": 3.41}, "fit": "5 cells of Tb(10-10) on 6 of TiS₃(001), with [1-21-3] along [010], in 101.8 Å² and 184 atoms; the film is strained by +1.6% and −2.1% in the plane and +0.1% along its normal", "values": {"electron_barrier_eV": 0.03, "hole_barrier_eV": 1.05, "work_of_separation_J_per_m2": 3.55, "shortest_distance_across_A": 2.59, "interface_dipole_eV": -1.38}, "standard_errors": {"electron_barrier_eV": 0.2, "hole_barrier_eV": 0.2, "interface_dipole_eV": 0.2}, "definitions": {"electron_barrier_eV": "The substrate's conduction edge less the Fermi level.", "hole_barrier_eV": "The Fermi level less the substrate's valence edge.", "work_of_separation_J_per_m2": "The energy to part the interface into two relaxed slabs, with the film still strained.", "shortest_distance_across_A": "The shortest distance between an atom of the substrate and one of the film.", "interface_dipole_eV": "How far joining raises the film's levels against the substrate's, from where a common vacuum level puts them.", "standard_errors": "Rough allowances for tied endings, a field in a slab, charge in r²SCAN's bands or a semimetal's gap on the k-mesh. They aren't statistical, and leave out the method's own error."}, "search": ["the learned potential PET-MAD, with D3's dispersion, relaxed 32 placings, and has a work of separation of 3.74 J/m² for this one", "TiS₃ ends, before relaxing and in one cell of its face, in S₂, Ti at 1.5 Å, S at 2.4 Å", "Tb ends, before relaxing and in one cell of its face, in Tb, Tb at 1.0 Å", "the potential has no spin, and was given Y in place of Tb"], "other_endings": [], "bonding": "shortest distance across 2.59 Å (Tb–S, the film's atom first); contacts within 1.17 times their covalent radii and 0.7 Å of both atoms' shortest: Tb–S 29.5 per nm² at 2.59–3.03 Å", "structure": {"cell_A": [[-6.806, 0.0, 0.0], [-3.403, -14.964, 0.0], [0.0, 0.0, 50.4]], "symbols": "S S Ti S S Ti S S S S Ti S S Ti S S S S Ti S S Ti S S S S Ti S S Ti S S S S Ti S S Ti S S S S Ti S S Ti S S S S Ti S S Ti S S S S Ti S S Ti S S S S Ti S S Ti S S S S Ti S S Ti S S S S Ti S S Ti S S S S Ti S S Ti S S S S Ti S S Ti S S S S Ti S S Ti S S S S Ti S S Ti S S S S Ti S S Ti S S S S Ti S S Ti S S S S Ti S S Ti S S Tb Tb Tb Tb Tb Tb Tb Tb Tb Tb Tb Tb Tb Tb Tb Tb Tb Tb Tb Tb Tb Tb Tb Tb Tb Tb Tb Tb Tb Tb Tb Tb Tb Tb Tb Tb Tb Tb Tb Tb", "substrate_atoms": 144, "positions_from_the_learned_potential_A": [[-5.95, -5.1, 7.01], [-5.96, -8.06, 7.02], [-4.25, -9.07, 8.51], [-4.25, -6.58, 9.41], [-5.95, -9.08, 10.28], [-5.96, -6.58, 11.17], [-4.25, -7.61, 12.66], [-4.25, -5.58, 12.69], [-5.96, -8.95, 15.72], [-5.96, -6.92, 15.75], [-4.25, -7.94, 17.24], [-4.25, -5.44, 18.14], [-5.96, -7.94, 19.01], [-5.96, -5.44, 19.91], [-4.25, -6.47, 21.4], [-4.25, -9.43, 21.43], [-5.96, -7.81, 24.46], [-5.96, -5.78, 24.49], [-4.25, -6.8, 25.98], [-4.19, -9.28, 26.79], [-5.9, -6.84, 27.8], [-5.9, -9.36, 28.43], [-4.33, -4.99, 30.88], [-4.53, -7.5, 32.14], [-5.95, -0.11, 7.01], [-5.96, -3.07, 7.02], [-4.25, -4.08, 8.51], [-4.25, -1.59, 9.41], [-5.95, -4.09, 10.28], [-5.96, -1.59, 11.17], [-4.25, -2.62, 12.66], [-4.25, -0.59, 12.69], [-5.96, -3.96, 15.72], [-5.96, -1.93, 15.75], [-4.25, -2.95, 17.24], [-4.25, -0.46, 18.14], [-5.96, -2.95, 19.01], [-5.96, -0.46, 19.91], [-4.25, -1.48, 21.4], [-4.25, -4.44, 21.43], [-5.96, -2.82, 24.46], [-5.96, -0.79, 24.49], [-4.25, -1.82, 25.98], [-4.28, -4.35, 26.89], [-6.01, -1.8, 27.81], [-5.96, -4.32, 28.66], [-4.39, -0.0, 30.01], [-4.17, -3.13, 29.95], [-2.55, -5.1, 7.01], [-2.56, -8.06, 7.02], [-7.66, -9.07, 8.51], [-7.66, -6.58, 9.41], [-2.55, -9.08, 10.28], [-2.55, -6.58, 11.17], [-7.66, -7.61, 12.66], [-7.66, -5.58, 12.69], [-2.55, -8.95, 15.72], [-2.55, -6.92, 15.75], [-7.66, -7.94, 17.24], [-7.66, -5.44, 18.14], [-2.55, -7.94, 19.01], [-2.55, -5.44, 19.91], [-7.66, -6.47, 21.4], [-7.66, -9.43, 21.43], [-2.55, -7.81, 24.46], [-2.55, -5.78, 24.49], [-7.66, -6.8, 25.98], [-7.59, -9.33, 26.76], [-2.59, -6.83, 27.8], [-2.45, -9.29, 28.47], [-7.73, -5.52, 29.96], [-7.52, -8.64, 30.01], [-2.55, -0.11, 7.01], [-2.56, -3.07, 7.02], [-7.66, -4.08, 8.51], [-0.85, -1.59, 9.41], [-2.55, -4.09, 10.28], [-2.55, -1.59, 11.17], [-0.85, -2.62, 12.66], [-0.85, -0.59, 12.69], [-2.55, -3.96, 15.72], [-2.55, -1.93, 15.75], [-0.85, -2.95, 17.24], [-0.85, -0.46, 18.14], [-2.55, -2.95, 19.01], [-2.55, -0.46, 19.91], [-0.85, -1.48, 21.4], [-7.66, -4.44, 21.43], [-2.55, -2.82, 24.46], [-2.55, -0.79, 24.49], [-0.85, -1.82, 25.98], [-7.63, -4.28, 26.89], [-2.52, -1.81, 27.8], [-2.54, -4.33, 28.53], [-0.58, -1.13, 32.14], [-7.58, -3.64, 30.86], [-5.95, -10.09, 7.01], [-5.96, -13.04, 7.02], [-4.25, -14.06, 8.51], [-4.25, -11.57, 9.41], [-5.95, -14.06, 10.28], [-5.96, -11.57, 11.17], [-4.25, -12.59, 12.66], [-4.25, -10.57, 12.69], [-5.96, -13.93, 15.72], [-5.96, -11.9, 15.75], [-4.25, -12.93, 17.24], [-4.25, -10.43, 18.14], [-5.96, -12.93, 19.01], [-5.96, -10.43, 19.91], [-4.25, -11.46, 21.4], [-4.25, -14.42, 21.43], [-5.96, -12.8, 24.46], [-5.96, -10.77, 24.49], [-4.25, -11.79, 25.98], [-4.31, -14.31, 26.79], [-5.99, -11.79, 27.84], [-6.06, -14.32, 28.48], [-3.99, -9.89, 30.15], [-4.52, -13.7, 30.15], [-2.55, -10.09, 7.01], [-9.36, -13.04, 7.02], [-7.66, -14.06, 8.51], [-7.66, -11.57, 9.41], [-9.36, -14.06, 10.28], [-9.36, -11.57, 11.17], [-7.66, -12.59, 12.66], [-7.66, -10.57, 12.69], [-9.36, -13.93, 15.72], [-9.36, -11.9, 15.75], [-7.66, -12.93, 17.24], [-7.66, -10.43, 18.14], [-9.36, -12.93, 19.01], [-2.55, -10.43, 19.91], [-7.66, -11.46, 21.4], [-7.66, -14.42, 21.43], [-9.36, -12.8, 24.46], [-2.55, -10.77, 24.49], [-7.66, -11.79, 25.98], [-7.72, -14.26, 26.76], [-9.32, -11.8, 27.84], [-9.41, -14.24, 28.43], [-6.58, -10.47, 32.28], [-8.74, -13.12, 32.28], [-0.51, -1.32, 43.39], [-3.91, -1.32, 42.29], [-1.53, -2.82, 40.32], [-4.93, -2.81, 39.23], [-0.52, -1.37, 37.12], [-3.9, -1.29, 35.87], [-1.63, -2.86, 33.84], [-5.2, -2.72, 32.37], [-2.55, -4.31, 43.39], [-5.95, -4.32, 42.29], [-3.57, -5.81, 40.32], [-6.97, -5.81, 39.23], [-2.54, -4.31, 37.09], [-5.94, -4.3, 35.75], [-3.47, -5.78, 33.83], [-6.71, -5.89, 32.39], [-4.59, -7.31, 43.39], [-7.99, -7.31, 42.29], [-5.61, -8.8, 40.32], [-2.2, -8.8, 39.23], [-4.57, -7.25, 37.11], [-8.0, -7.31, 35.87], [-5.54, -8.9, 34.09], [-2.2, -8.96, 32.13], [-6.63, -10.3, 43.39], [-3.23, -10.3, 42.29], [-7.65, -11.79, 40.32], [-4.25, -11.79, 39.23], [-6.62, -10.26, 37.26], [-3.23, -10.3, 36.09], [-7.66, -11.8, 34.21], [-4.26, -11.8, 32.07], [-8.67, -13.29, 43.39], [-5.27, -13.29, 42.29], [-9.69, -14.79, 40.32], [-6.29, -14.78, 39.23], [-8.68, -13.32, 37.26], [-5.27, -13.27, 36.08], [-9.77, -14.71, 34.09], [-6.31, -14.63, 32.14]], "relaxed_positions_A": [[-5.95, -5.1, 7.01], [-5.96, -8.06, 7.02], [-4.25, -9.07, 8.51], [-4.25, -6.58, 9.41], [-5.95, -9.08, 10.28], [-5.96, -6.58, 11.17], [-4.25, -7.61, 12.66], [-4.25, -5.58, 12.69], [-5.96, -8.95, 15.72], [-5.96, -6.92, 15.75], [-4.25, -7.94, 17.24], [-4.25, -5.44, 18.14], [-5.96, -7.94, 19.01], [-5.96, -5.44, 19.91], [-4.25, -6.47, 21.4], [-4.25, -9.43, 21.43], [-5.96, -7.81, 24.46], [-5.96, -5.78, 24.49], [-4.25, -6.8, 25.98], [-4.19, -9.28, 26.78], [-5.9, -6.81, 27.83], [-5.88, -9.33, 28.46], [-4.31, -5.11, 31.07], [-4.53, -7.54, 32.25], [-5.95, -0.11, 7.01], [-5.96, -3.07, 7.02], [-4.25, -4.08, 8.51], [-4.25, -1.59, 9.41], [-5.95, -4.09, 10.28], [-5.96, -1.59, 11.17], [-4.25, -2.62, 12.66], [-4.25, -0.59, 12.69], [-5.96, -3.96, 15.72], [-5.96, -1.93, 15.75], [-4.25, -2.95, 17.24], [-4.25, -0.46, 18.14], [-5.96, -2.95, 19.01], [-5.96, -0.46, 19.91], [-4.25, -1.48, 21.4], [-4.25, -4.44, 21.43], [-5.96, -2.82, 24.46], [-5.96, -0.79, 24.49], [-4.25, -1.82, 25.98], [-4.33, -4.33, 26.85], [-6.01, -1.81, 27.83], [-5.96, -4.32, 28.73], [-4.38, -0.02, 30.01], [-4.07, -3.27, 30.0], [-2.55, -5.1, 7.01], [-2.56, -8.06, 7.02], [-7.66, -9.07, 8.51], [-7.66, -6.58, 9.41], [-2.55, -9.08, 10.28], [-2.55, -6.58, 11.17], [-7.66, -7.61, 12.66], [-7.66, -5.58, 12.69], [-2.55, -8.95, 15.72], [-2.55, -6.92, 15.75], [-7.66, -7.94, 17.24], [-7.66, -5.44, 18.14], [-2.55, -7.94, 19.01], [-2.55, -5.44, 19.91], [-7.66, -6.47, 21.4], [-7.66, -9.43, 21.43], [-2.55, -7.81, 24.46], [-2.55, -5.78, 24.49], [-7.66, -6.8, 25.98], [-7.59, -9.32, 26.76], [-2.6, -6.82, 27.81], [-2.45, -9.26, 28.48], [-7.86, -5.37, 30.0], [-7.53, -8.61, 30.01], [-2.55, -0.11, 7.01], [-2.56, -3.07, 7.02], [-7.66, -4.08, 8.51], [-0.85, -1.59, 9.41], [-2.55, -4.09, 10.28], [-2.55, -1.59, 11.17], [-0.85, -2.62, 12.66], [-0.85, -0.59, 12.69], [-2.55, -3.96, 15.72], [-2.55, -1.93, 15.75], [-0.85, -2.95, 17.24], [-0.85, -0.46, 18.14], [-2.55, -2.95, 19.01], [-2.55, -0.46, 19.91], [-0.85, -1.48, 21.4], [-7.66, -4.44, 21.43], [-2.55, -2.82, 24.46], [-2.55, -0.79, 24.49], [-0.85, -1.82, 25.98], [-7.58, -4.29, 26.85], [-2.5, -1.8, 27.81], [-2.55, -4.31, 28.37], [-0.58, -1.09, 32.24], [-7.6, -3.53, 31.04], [-5.95, -10.09, 7.01], [-5.96, -13.04, 7.02], [-4.25, -14.06, 8.51], [-4.25, -11.57, 9.41], [-5.95, -14.06, 10.28], [-5.96, -11.57, 11.17], [-4.25, -12.59, 12.66], [-4.25, -10.57, 12.69], [-5.96, -13.93, 15.72], [-5.96, -11.9, 15.75], [-4.25, -12.93, 17.24], [-4.25, -10.43, 18.14], [-5.96, -12.93, 19.01], [-5.96, -10.43, 19.91], [-4.25, -11.46, 21.4], [-4.25, -14.42, 21.43], [-5.96, -12.8, 24.46], [-5.96, -10.77, 24.49], [-4.25, -11.79, 25.98], [-4.32, -14.3, 26.78], [-6.0, -11.79, 27.85], [-6.06, -14.32, 28.48], [-4.02, -9.86, 30.14], [-4.49, -13.73, 30.14], [-2.55, -10.09, 7.01], [-9.36, -13.04, 7.02], [-7.66, -14.06, 8.51], [-7.66, -11.57, 9.41], [-9.36, -14.06, 10.28], [-9.36, -11.57, 11.17], [-7.66, -12.59, 12.66], [-7.66, -10.57, 12.69], [-9.36, -13.93, 15.72], [-9.36, -11.9, 15.75], [-7.66, -12.93, 17.24], [-7.66, -10.43, 18.14], [-9.36, -12.93, 19.01], [-2.55, -10.43, 19.91], [-7.66, -11.46, 21.4], [-7.66, -14.42, 21.43], [-9.36, -12.8, 24.46], [-2.55, -10.77, 24.49], [-7.66, -11.79, 25.98], [-7.72, -14.26, 26.76], [-9.31, -11.8, 27.84], [-9.43, -14.26, 28.46], [-6.58, -10.45, 32.35], [-8.74, -13.15, 32.34], [-0.51, -1.32, 43.41], [-3.91, -1.32, 42.31], [-1.53, -2.81, 40.34], [-4.93, -2.81, 39.26], [-0.52, -1.39, 37.15], [-3.87, -1.3, 35.85], [-1.58, -2.89, 33.9], [-5.19, -2.68, 32.35], [-2.55, -4.31, 43.41], [-5.96, -4.31, 42.31], [-3.57, -5.8, 40.34], [-6.97, -5.8, 39.26], [-2.55, -4.31, 37.1], [-5.95, -4.31, 35.84], [-3.52, -5.74, 33.9], [-6.72, -5.94, 32.35], [-4.59, -7.3, 43.41], [-8.0, -7.3, 42.31], [-5.61, -8.8, 40.34], [-2.21, -8.79, 39.26], [-4.58, -7.23, 37.15], [-8.04, -7.32, 35.86], [-5.52, -8.92, 34.23], [-2.17, -8.95, 32.17], [-6.64, -10.29, 43.41], [-3.23, -10.3, 42.31], [-7.66, -11.79, 40.34], [-4.25, -11.79, 39.26], [-6.63, -10.24, 37.32], [-3.21, -10.34, 36.14], [-7.66, -11.8, 34.27], [-4.26, -11.79, 32.06], [-8.68, -13.29, 43.41], [-5.27, -13.29, 42.31], [-9.7, -14.78, 40.34], [-6.29, -14.78, 39.26], [-8.69, -13.34, 37.32], [-5.29, -13.24, 36.14], [-9.8, -14.67, 34.22], [-6.33, -14.64, 32.17]], "largest_force_eV_per_A": 0.074}, "notes_on_the_results": {"warnings": ["The Fermi level has reached r²SCAN's own conduction band, whose carriers hold it back, so the barriers are less sure. The edges are read just behind the relaxed atoms.", "The joined cell has rearranged, moving an atom of S in TiS₃ by 2.5 Å, and another search could end elsewhere.", "The crystals have begun to react or mix, and the values include that. These atoms have lost at least half of their shortest bonds to their own crystal, and are bonded to the other: 8 S of TiS₃ (from S to Tb)."]}, "run_times": ["structure search with the learned potential PET-MAD and D3 (184 atoms): 440 s on 16 vCPUs (AMD EPYC).", "r²SCAN+rVV10 potentials and edges of a bulk crystal in our DFT code (8 atoms): 4 s on 16 vCPUs (AMD EPYC).", "HSE06 band edges of a bulk crystal in our DFT code (8 atoms): 6 s on 16 vCPUs (AMD EPYC).", "r²SCAN+rVV10 relaxation of a slab in our DFT code, 3 runs (40 to 184 atoms): 166 to 1,641 s each on 16 vCPUs (Intel Xeon).", "r²SCAN+rVV10 single point of a slab in our DFT code (184 atoms): 324 s on 60 vCPUs (AMD EPYC).", "r²SCAN+rVV10 single point of a slab in our DFT code, 2 runs (40 to 144 atoms): 64 to 166 s each on 16 vCPUs (Intel Xeon)."]}